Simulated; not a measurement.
{"series": "Adsorption of Si2Cl6 on layered materials", "what_changes": "the material", "about": "These values are gathered from the members' own records, and the series may have further members that aren't given here. A pair of members is compared in the methods that have both. The methods disagree on it if two put it in opposite orders, each by more than any stated margin, and it's otherwise too close to tell if one is within that margin. Signs are counted likewise. A percentage is null where the mean size is within the margin. Agreement between methods doesn't show that they're right.", "quantities": [{"quantity": "adsorption energy, in eV", "methods_and_checks": ["Plane-wave PAW DFT, with one adsorbate in a periodic slab's cell. A learned potential proposed the poses, r²SCAN+rVV10 relaxed the best, and the other functionals took its lowest structure, which they relaxed again on metals and left as it was elsewhere, so another form may be lower in them. Each value is for the lowest structure found in which the adsorbate stays whole, counted from the clean slab and the free adsorbate, and is negative for binding. A member that reacted in every start, or in effect in its lowest structure, is missing. Reactions weren't searched for and no barrier was calculated, so a member with no remark on a lower product may be only metastable too. Members can also differ in their cell, as each one's coverage shows, and unlike surfaces in their slab's thickness and in how fully they're ended."], "members": [{"member": "a free sheet of graphene", "note": "0.8 per nm²; no bond to the surface; its class is unchecked against measurements", "r²SCAN+rVV10": -0.47, "rev-vdW-DF2": -0.46, "RPBE-D3": -0.44}, {"member": "a free monolayer of h-BN", "note": "0.7 per nm²; no bond to the surface; its class is unchecked against measurements", "r²SCAN+rVV10": -0.45, "rev-vdW-DF2": -0.44, "RPBE-D3": -0.41, "HSE06-D3": -0.57, "ωB97M-V": -0.57}, {"member": "a free monolayer of MoS₂", "note": "0.7 per nm²; no bond to the surface; its class is unchecked against measurements", "r²SCAN+rVV10": -0.47, "rev-vdW-DF2": -0.46, "RPBE-D3": -0.53, "HSE06-D3": -0.81, "ωB97M-V": -0.62}, {"member": "a free monolayer of WS₂", "note": "0.7 per nm²; no bond to the surface; its class is unchecked against measurements", "r²SCAN+rVV10": -0.47, "rev-vdW-DF2": -0.46, "RPBE-D3": -0.55, "HSE06-D3": -0.86, "ωB97M-V": -0.62}, {"member": "a free monolayer of WSe₂", "note": "0.7 per nm²; no bond to the surface; its class is unchecked against measurements", "r²SCAN+rVV10": -0.47, "rev-vdW-DF2": -0.44, "RPBE-D3": -0.57, "HSE06-D3": -0.88, "ωB97M-V": -0.61}], "agreement": {"margin": 0.05, "all methods": {"on_each_member's_sign": {"agree": 5, "disagree": 0}, "on_each_pair's_order": {"agree": 0, "disagree": 0, "too_close_to_tell": 10}}, "rev-vdW-DF2 against r²SCAN+rVV10": {"on_each_member's_sign": {"agree": 5, "disagree": 0}, "on_each_pair's_order": {"agree": 0, "disagree": 0, "too_close_to_tell": 10}, "mean_difference": 0.014, "mean_absolute_difference_as_percent_of_the_mean_size": 3.0, "mean_absolute_difference_in_changes_between_members_as_percent_of_their_mean_size": null}, "RPBE-D3 against r²SCAN+rVV10": {"on_each_member's_sign": {"agree": 5, "disagree": 0}, "on_each_pair's_order": {"agree": 0, "disagree": 0, "too_close_to_tell": 10}, "mean_difference": -0.034, "mean_absolute_difference_as_percent_of_the_mean_size": 13.3, "mean_absolute_difference_in_changes_between_members_as_percent_of_their_mean_size": null}, "HSE06-D3 against r²SCAN+rVV10": {"on_each_member's_sign": {"agree": 4, "disagree": 0}, "on_each_pair's_order": {"agree": 0, "disagree": 0, "too_close_to_tell": 6}, "mean_difference": -0.315, "mean_absolute_difference_as_percent_of_the_mean_size": 67.7, "mean_absolute_difference_in_changes_between_members_as_percent_of_their_mean_size": null}, "ωB97M-V against r²SCAN+rVV10": {"on_each_member's_sign": {"agree": 4, "disagree": 0}, "on_each_pair's_order": {"agree": 0, "disagree": 0, "too_close_to_tell": 6}, "mean_difference": -0.14, "mean_absolute_difference_as_percent_of_the_mean_size": 30.1, "mean_absolute_difference_in_changes_between_members_as_percent_of_their_mean_size": null}}}]}